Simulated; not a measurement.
{"formula": "Sr3CaPtO6", "space_group": "R-3c", "property": "phonon spectrum", "method": {"name": "harmonic phonons by finite displacements in r²SCAN", "program": "The DFT code for the forces and phonopy 4.13 for the interpolation, with our own scripts for the force constants and sums", "known_error": "In our tests of r²SCAN on insulators without moments, the highest optical frequency at Γ, without any longitudinal shift, was typically 1.3% from the measured one (91 crystals) and the entropy at 298 K 1.2% (62), with nine in ten within about 6 and 4%, but one soft polar mode was 30% too low."}, "notes": ["The force constants are from frozen waves at 4 distinct wavevectors, on a superlattice that is at least 13 Å across.", "The LO–TO splitting is from Born charges and ε∞ found by perturbation theory with r²SCAN.", "The optical frequencies at Γ are without the shift of the longitudinal modes.", "The sums over the modes are given whether or not the crystal survives to each temperature, and leave out anharmonicity and thermal expansion.", "An instability between the calculated wavevectors could be missed, as could a weak one to a uniform strain.", "The Debye temperature is that of a Debye spectrum with the same mean frequency, and can lie far from the usual one, which rests on the sound waves.", "The dispersion's lines are in the reciprocal axes of the conventional cell, and run from Γ up to the wave that doubles the primitive cell. A point with * is interpolated, which is least sure for the lowest branches, and can make a real mode imaginary. At ζ = 0 the longitudinal modes have their shift for that direction.", "Wavevectors q are in the reciprocal axes of the conventional cell.", "The values leave out spin–orbit coupling.", "The remaining notes are on the crystal's structure and ground state.", "In our tests on compounds of Rh, Ir, Pd, Pt or Au with oxygen or a halogen, the gap in r²SCAN was typically 30 to 50% narrower than HSE06's, which may itself be too wide."], "values": {"has_imaginary_modes": false, "highest_frequency_cm-1": 612, "optical_frequencies_at_gamma_cm-1": [114, 116, 116, 117, 117, 119, 124, 126, 126, 127, 127, 135, 146, 146, 152, 160, 160, 169, 169, 181, 181, 194, 218, 220, 220, 233, 233, 261, 261, 269, 277, 295, 307, 307, 308, 317, 317, 346, 346, 352, 352, 366, 366, 373, 373, 401, 403, 405, 405, 433, 468, 483, 492, 492, 522, 533, 533, 560, 560, 572, 572, 585, 595], "highest_longitudinal_frequency_at_gamma_cm-1": 612, "frequencies_at_zone_boundary_cm-1": {"q = (1/2, 0, 1/2)": [70, 70, 77, 77, 114, 114, 118, 118, 126, 126, 129, 129, 135, 135, 141, 141, 145, 145, 152, 152, 180, 180, 187, 187, 199, 199, 215, 215, 218, 218, 276, 276, 284, 284, 291, 291, 302, 302, 333, 333, 334, 334, 356, 356, 367, 367, 383, 383, 394, 394, 414, 414, 451, 451, 505, 505, 514, 514, 547, 547, 566, 566, 589, 589, 593, 593], "q = (0, 1/2, 1)": [83, 89, 97, 97, 97, 103, 110, 115, 117, 124, 130, 132, 133, 142, 144, 146, 149, 162, 163, 163, 166, 175, 177, 183, 189, 192, 208, 215, 224, 237, 240, 263, 274, 288, 294, 298, 308, 315, 316, 334, 340, 349, 352, 355, 367, 369, 378, 387, 393, 393, 412, 435, 439, 449, 494, 501, 521, 535, 546, 555, 572, 573, 573, 587, 596, 598], "q = (0, 0, 3/2)": [105, 105, 110, 110, 110, 110, 122, 122, 122, 122, 127, 127, 131, 131, 131, 131, 157, 157, 161, 161, 161, 161, 174, 174, 198, 198, 211, 211, 211, 211, 269, 269, 269, 269, 293, 293, 308, 308, 343, 343, 343, 343, 357, 357, 357, 357, 388, 388, 388, 388, 405, 405, 447, 447, 534, 534, 534, 534, 546, 546, 576, 576, 576, 576, 592, 592]}, "dispersion_cm-1": {"(ζ, 0, 0)": {"ζ = 0": [0, 0, 0, 114, 116, 117, 117, 117, 119, 124, 126, 126, 127, 127, 135, 146, 152, 160, 160, 165, 169, 169, 181, 194, 213, 218, 220, 220, 233, 235, 261, 261, 269, 277, 295, 307, 307, 308, 317, 326, 346, 352, 352, 354, 366, 366, 373, 373, 401, 403, 405, 415, 433, 468, 483, 492, 511, 522, 533, 560, 560, 572, 572, 585, 595, 612], "ζ = 3/4*": [83, 85, 88, 92, 109, 110, 115, 119, 121, 122, 128, 130, 133, 138, 143, 145, 151, 153, 157, 163, 169, 176, 180, 180, 196, 197, 206, 210, 228, 234, 243, 255, 272, 292, 294, 299, 305, 314, 325, 330, 343, 348, 356, 356, 362, 371, 375, 382, 396, 397, 412, 428, 437, 451, 501, 506, 520, 541, 549, 549, 567, 568, 578, 588, 595, 596], "ζ = 3/2": [83, 89, 97, 97, 97, 103, 110, 115, 117, 124, 130, 132, 133, 142, 144, 146, 149, 162, 163, 163, 166, 175, 177, 183, 189, 192, 208, 215, 224, 237, 240, 263, 274, 288, 294, 298, 308, 315, 316, 334, 340, 349, 352, 355, 367, 369, 378, 387, 393, 393, 412, 435, 439, 449, 494, 501, 521, 535, 546, 555, 572, 573, 573, 587, 596, 598]}, "(ζ, ζ, 0)": {"ζ = 0": [0, 0, 0, 114, 116, 117, 117, 117, 119, 124, 126, 126, 127, 127, 135, 146, 152, 160, 160, 165, 169, 169, 181, 194, 213, 218, 220, 220, 233, 235, 261, 261, 269, 277, 295, 307, 307, 308, 317, 326, 346, 352, 352, 354, 366, 366, 373, 373, 401, 403, 405, 415, 433, 468, 483, 492, 511, 522, 533, 560, 560, 572, 572, 585, 595, 612], "ζ = 1/3*": [63, 69, 96, 101, 103, 111, 113, 116, 118, 125, 126, 130, 132, 138, 138, 145, 148, 158, 164, 166, 171, 173, 182, 188, 194, 201, 209, 213, 228, 236, 244, 262, 275, 287, 292, 298, 304, 315, 323, 328, 346, 346, 348, 356, 367, 371, 375, 381, 395, 398, 410, 427, 439, 457, 497, 503, 515, 525, 545, 553, 565, 574, 576, 586, 597, 602], "ζ = 1/2": [83, 89, 97, 97, 97, 103, 110, 115, 117, 124, 130, 132, 133, 142, 144, 146, 149, 162, 163, 163, 166, 175, 177, 183, 189, 192, 208, 215, 224, 237, 240, 263, 274, 288, 294, 298, 308, 315, 316, 334, 340, 349, 352, 355, 367, 369, 378, 387, 393, 393, 412, 435, 439, 449, 494, 501, 521, 535, 546, 555, 572, 573, 573, 587, 596, 598]}, "(0, 0, ζ)": {"ζ = 0": [0, 0, 0, 114, 116, 116, 117, 117, 119, 126, 126, 126, 127, 127, 146, 146, 152, 154, 160, 160, 169, 169, 181, 181, 194, 218, 220, 220, 233, 233, 261, 261, 269, 277, 307, 307, 308, 308, 317, 317, 346, 346, 352, 352, 366, 366, 373, 373, 401, 405, 405, 433, 445, 468, 492, 492, 522, 533, 533, 560, 560, 572, 572, 585, 595, 601], "ζ = 3/4*": [67, 67, 104, 105, 108, 108, 111, 111, 118, 120, 120, 131, 138, 138, 144, 147, 148, 148, 160, 160, 175, 175, 176, 179, 197, 203, 207, 207, 225, 225, 261, 261, 275, 290, 298, 299, 299, 321, 326, 326, 350, 350, 350, 350, 364, 364, 382, 382, 398, 398, 408, 434, 442, 445, 500, 500, 519, 539, 539, 560, 560, 579, 583, 583, 591, 592], "ζ = 3/2": [105, 105, 110, 110, 110, 110, 122, 122, 122, 122, 127, 127, 131, 131, 131, 131, 157, 157, 161, 161, 161, 161, 174, 174, 198, 198, 211, 211, 211, 211, 269, 269, 269, 269, 293, 293, 308, 308, 343, 343, 343, 343, 357, 357, 357, 357, 388, 388, 388, 388, 405, 405, 447, 447, 534, 534, 534, 534, 546, 546, 576, 576, 576, 576, 592, 592]}}, "density_of_states": {"bin_width_cm-1": 40, "percent_of_modes": [0, 2, 10, 16, 10, 7, 4, 8, 9, 9, 4, 3, 4, 5, 9, 0]}, "mean_frequency_cm-1": 294, "mean_frequency_by_element_cm-1": {"Sr": 144, "Ca": 263, "Pt": 193, "O": 392}, "debye_temperature_of_the_mean_frequency_K": 565, "widest_gap_cm-1": 15, "branch_groups": [{"branches": 54, "range_cm-1": [0, 468], "kinetic_energy_percent": {"O": 46, "Sr": 33, "Ca": 11}}, {"branches": 12, "range_cm-1": [483, 612], "kinetic_energy_percent": {"O": 93}}], "zero_point_energy_meV_per_atom": 54.8, "vibrational_free_energy_meV_per_atom": {"50 K": 55, "100 K": 53, "200 K": 42, "298 K": 22, "600 K": -75, "1000 K": -262}, "vibrational_entropy_J_per_K_mol_atoms": {"50 K": 1.4, "100 K": 5.8, "200 K": 15.1, "298 K": 22.7, "600 K": 38.4, "1000 K": 50.7}, "isochoric_heat_capacity_J_per_K_mol_atoms": {"50 K": 3.5, "100 K": 9.6, "200 K": 17.2, "298 K": 20.6, "600 K": 23.7, "1000 K": 24.5}, "isochoric_specific_heat_at_298_K_J_per_g_K": 0.382, "mean_on_site_force_constant_N_per_m": {"Sr": 118, "Ca": 183, "Pt": 646, "O": 162}, "rms_displacement_along_one_axis_at_298_K_Å": {"Sr": 0.076, "Ca": 0.072, "Pt": 0.054, "O": 0.082}, "rms_displacement_along_one_axis_at_0_K_Å": {"Sr": 0.038, "Ca": 0.044, "Pt": 0.025, "O": 0.057}, "rms_displacement_by_axis_at_298_K_Å": {"Sr": {"c": 0.076, "perpendicular to c": 0.075}, "Ca": {"c": 0.063, "perpendicular to c": 0.077}, "Pt": {"c": 0.052, "perpendicular to c": 0.055}, "O": {"c": 0.076, "perpendicular to c": 0.084}}}, "structure": {"cell": {"a": 9.733, "c": 11.504}, "sites": [["Sr", "18e", 0.3652, 0, 0.25], ["Ca", "6a", 0, 0, 0.25], ["Pt", "6b", 0, 0, 0], ["O", "36f", 0.0242, 0.1802, 0.3938]], "relaxed_in": "r²SCAN", "starting_structure": "a guess, made by putting other elements into another crystal's structure, and relaxing or resizing it with learned potentials"}, "ground_state": {"method": "r²SCAN", "program": "dft", "energy_above_hull_meV_per_atom": 0, "magnetic_order": "none"}, "notes_on_the_results": {"notes": ["The zone's boundary is listed only where a wave doubles the cell. The softest mode there has 47% of its kinetic energy on Sr, 29% on Pt and 16% on O, and moves the atoms mostly perpendicular to c."]}, "run_times": {"this_property": ["r²SCAN single point (22 atoms, 4×4×4 k-mesh): 17 s on 4 vCPUs (AMD EPYC).", "r²SCAN single point, 56 runs: from 11 s (22 atoms, 4×4×4 k-mesh) to 41 s (44 atoms, 32 k-points) on 16 vCPUs, summing to 24 min.", "r²SCAN DFPT permittivity and Born charges with their ground state (22 atoms, 54 k-points, further k-points of its own for the field's response): 17 s on 16 vCPUs (AMD EPYC).", "phonopy, phonon spectrum and thermal properties from given force constants (22 atoms): 3 s on 4 vCPUs (AMD EPYC).", "phonopy, phonon density of states from given force constants (22 atoms): 2 s on 4 vCPUs (AMD EPYC).", "phonopy, phonon dispersion from given force constants (22 atoms): 2 s on 4 vCPUs (AMD EPYC).", "Together these used 6.6 vCPU-hours."]}}